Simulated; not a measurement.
{"material": "amorphous As₃₇Ge₂₀Se₂₉.₂Te₁₃.₈", "family": "chalcogenide glasses", "design": {"Ge": 20, "As": 37, "Sb": 0, "Si": 0, "Ga": 0, "chalcogens": {"Se": 68, "Te": 32}}, "nominal_atomic_percent": {"As": 37, "Ge": 20, "Se": 29.24, "Te": 13.76}, "method": "One small cell of this glass, which a learned potential quenched from the melt. r²SCAN-D3 in the DFT code relaxed the atoms without spin, in a cell whose volume the potential had set, and HSE06 was run on the result. A gap lies between a cell's highest filled and lowest empty levels at Γ. The gap without tail states leaves about four orbitals per hundred atoms out of each band. The formation energy is from the elements' crystals, with no correction. The quench is many orders of magnitude faster than any real melt's, and the glass has no hydrogen or pores, so a deposited film may be denser or lighter. This composition may crystallise or unmix when it is really melted. In tests r²SCAN-D3 lowered the potential's resting cells by 20 to 75 meV/atom, so the potential's structures are approximate.", "check_against_measurements": "None of these values has been checked against measurements.", "atoms_in_the_cell": {"As": 30, "Ge": 16, "Se": 24, "Te": 11}, "shows_crystalline_order": false, "formation_energy_ev_per_atom": -0.004, "r2scan_gap_ev": 0.665, "r2scan_gap_without_tail_states_ev": 1.339, "hse06_gap_ev": 0.976, "hse06_gap_without_tail_states_ev": 1.733, "relaxation": {"converged": true, "steps": 27, "energy_change_ev": -3.445, "largest_force_left_ev_per_angstrom": 0.048}, "structure_from_the_learned_potential": {"cubic_cell_side_angstrom": 13.424, "positions_angstrom": {"As": [[11.919, 0.582, 5.541], [3.663, 0.204, 3.147], [3.17, 2.661, 3.259], [12.623, 4.43, 4.016], [9.626, 8.345, 8.603], [10.647, 12.824, 2.971], [3.054, 8.834, 10.846], [13.143, 10.817, 5.995], [6.913, 12.766, 2.135], [3.695, 5.16, 11.619], [10.337, 2.541, 5.652], [8.457, 10.191, 13.052], [11.778, 0.112, 7.96], [11.073, 0.726, 11.117], [10.157, 11.808, 7.212], [9.054, 12.205, 1.025], [4.75, 0.661, 12.24], [0.71, 3.702, 1.154], [0.331, 12.041, 8.073], [12.841, 7.492, 1.726], [1.402, 12.795, 3.789], [8.126, 13.232, 7.602], [10.327, 10.633, 9.366], [12.729, 4.19, 9.68], [12.121, 11.334, 0.018], [12.167, 10.913, 2.499], [3.77, 0.153, 8.891], [13.201, 6.89, 4.144], [13.167, 8.715, 7.345], [12.763, 10.143, 9.363]], "Ge": [[7.214, 3.316, 7.7], [5.982, 10.558, 1.371], [10.022, 0.762, 13.381], [12.144, 4.322, 13.18], [1.41, 6.037, 1.479], [5.858, 1.039, 10.041], [6.382, 1.175, 0.595], [8.755, 8.737, 1.566], [2.035, 6.574, 10.425], [5.816, 2.05, 6.08], [6.546, 4.23, 3.81], [6.721, 7.104, 7.088], [10.995, 5.894, 1.262], [2.99, 11.341, 0.142], [0.987, 2.562, 10.546], [3.739, 7.502, 7.601]], "Se": [[4.872, 11.674, 12.086], [11.648, 1.17, 1.663], [7.757, 12.994, 9.956], [7.328, 1.935, 4.258], [4.943, 7.482, 5.543], [2.103, 6.405, 3.751], [5.487, 6.767, 9.086], [8.177, 5.29, 6.612], [8.816, 6.565, 0.579], [10.484, 9.271, 3.138], [0.028, 0.592, 11.497], [3.691, 10.248, 2.082], [4.282, 3.714, 5.226], [2.608, 2.257, 8.788], [2.247, 3.398, 12.497], [6.847, 8.898, 2.92], [9.335, 2.028, 7.906], [10.369, 4.79, 3.251], [8.291, 2.398, 13.349], [10.989, 8.004, 6.654], [6.407, 3.356, 9.926], [1.936, 10.794, 5.094], [11.981, 4.14, 6.348], [7.799, 9.223, 7.31]], "Te": [[0.991, 1.333, 5.512], [4.62, 13.196, 6.43], [1.796, 5.828, 7.923], [2.985, 9.868, 8.441], [5.125, 3.36, 1.554], [1.072, 10.034, 12.394], [10.886, 9.294, 12.433], [13.021, 6.236, 11.419], [10.614, 3.375, 11.087], [3.533, 6.825, 0.205], [2.258, 0.327, 0.846]]}}, "structure_relaxed_by_dft": {"cubic_cell_side_angstrom": 13.424, "positions_angstrom": {"As": [[11.809, 0.865, 5.206], [3.158, 0.132, 2.771], [2.619, 2.478, 3.465], [12.442, 4.222, 3.807], [9.54, 8.513, 8.705], [10.402, 12.333, 2.82], [3.45, 8.667, 11.124], [13.286, 10.501, 6.266], [6.768, 12.534, 1.921], [3.751, 5.001, 11.827], [11.238, 3.207, 5.808], [8.489, 10.137, 12.949], [11.6, 0.18, 7.623], [11.007, 0.977, 10.827], [9.983, 11.879, 7.036], [8.897, 12.175, 0.801], [4.535, 0.723, 12.15], [0.64, 3.328, 2.039], [0.186, 12.254, 7.966], [12.854, 7.277, 1.818], [1.271, 12.344, 3.894], [8.04, 0.016, 7.514], [10.12, 10.855, 9.243], [12.789, 4.597, 9.404], [12.284, 11.3, 13.229], [12.181, 10.729, 2.24], [3.643, 0.351, 8.745], [12.942, 6.648, 4.22], [0.036, 8.933, 8.237], [12.537, 10.778, 9.67]], "Ge": [[7.215, 3.313, 7.7], [5.829, 10.252, 0.997], [9.972, 0.815, 13.279], [12.384, 4.213, 12.886], [1.385, 5.742, 1.818], [5.694, 1.042, 9.997], [6.197, 1.071, 0.539], [8.633, 8.682, 1.522], [2.263, 6.57, 10.661], [5.872, 2.353, 5.893], [6.578, 4.251, 3.478], [6.863, 7.212, 7.063], [11.03, 5.783, 0.933], [2.786, 11.331, 0.023], [1.007, 2.849, 10.326], [4.0, 7.847, 7.857]], "Se": [[4.686, 11.765, 11.977], [11.253, 1.001, 1.912], [7.51, 12.909, 9.806], [7.487, 2.015, 4.241], [4.986, 7.792, 5.694], [1.887, 6.429, 4.096], [5.877, 7.249, 9.218], [8.241, 5.291, 6.809], [8.843, 6.584, 0.365], [10.464, 9.15, 2.992], [13.379, 0.805, 11.127], [3.577, 10.31, 2.006], [4.758, 4.289, 5.238], [2.722, 2.609, 8.638], [2.167, 3.285, 12.385], [6.751, 8.893, 2.895], [9.279, 2.095, 7.879], [10.314, 4.512, 2.842], [8.132, 2.352, 13.291], [11.564, 7.499, 7.86], [6.29, 3.367, 9.889], [2.128, 10.643, 5.404], [13.102, 3.292, 7.282], [8.373, 8.997, 6.668]], "Te": [[1.018, 1.039, 5.49], [4.455, 0.166, 6.271], [2.185, 5.972, 8.087], [3.184, 10.055, 8.909], [4.791, 3.074, 1.588], [1.103, 9.803, 12.295], [10.939, 9.282, 12.342], [13.234, 6.519, 11.681], [10.65, 3.627, 10.766], [3.528, 6.513, 0.547], [1.568, 0.085, 0.709]]}}, "run_times": ["a learned potential's quench at 0.5 K/ps in LAMMPS, 4 melts to a run, 4 runs (400 atoms): 7,648 to 9,398 s each on 4 vCPUs (AMD EPYC).", "a learned potential's quench of 6 small cells in LAMMPS (81 atoms): 241 s on 4 vCPUs (AMD EPYC).", "r²SCAN-D3 relaxation, 6 runs (78 to 81 atoms): 102 to 432 s each on 16 vCPUs (AMD EPYC, Intel Xeon).", "r²SCAN-D3 single point, 6 runs (78 to 81 atoms): 10 to 18 s each on 16 vCPUs (AMD EPYC, Intel Xeon).", "HSE06 single point, 6 runs (78 to 81 atoms): 29 to 73 s each on 16 vCPUs (AMD EPYC, Intel Xeon)."]}